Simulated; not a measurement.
{"material": "A free film of non-polar orthorhombic (Pbcn) ZrO2 with (111) faces, 5 layers of cations thick, at -1.5% biaxial strain, bare", "series": ["A free film of non-polar orthorhombic (Pbcn) ZrO2 with (111) faces, 5 layers of cations thick, bare. What changes is the strain.", "A free film of ZrO2 with faces that come from the fluorite cube's {111}, 5 layers of cations thick, at -1.5% biaxial strain, bare. What changes is the phase and its face.", "A free film of a compound in the phase non-polar orthorhombic (Pbcn) with (111) faces, 5 layers of cations thick, at -1.5% biaxial strain, bare. What changes is the compound."], "method": "Plane-wave PAW r²SCAN+rVV10 in VASP 6.6.1, with static nuclei, on structures that the learned potential PET-MAD proposed.", "no_result": "Under this strain the crystal itself leaves its phase in r²SCAN+rVV10: an atom moves by 0.4 Å.", "run_times": ["a crystal's r²SCAN+rVV10 relaxation in VASP, with steps from PET-MAD, 2 runs (12 atoms): 714 to 835 s each on 16 vCPUs (AMD EPYC, Intel Xeon).", "a crystal's r²SCAN+rVV10 relaxation in VASP, with steps from PET-MAD (12 atoms): 4,039 s on 8 vCPUs (AMD EPYC)."]}